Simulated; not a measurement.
{"material": "Fm-3m TiN(100) on C2/m As₂Te₃(001)", "family": "metals on semiconductors and insulators", "design": {"substrate": "As2Te3", "film": "TiN", "fit": 1}, "method": "One abrupt interface between two stoichiometric slabs in vacuum, at 0 K, with the film strained to the substrate. Each crystal was relaxed beforehand in r²SCAN+rVV10 in VASP. The learned potential PET-MAD ranked its faces and endings, and with D3 chose the arrangement, and but for a ferromagnet set the film's thinning and inner displacements and each slab's far face, which DFT holds as they are. r²SCAN+rVV10 in our DFT code (PAW, 480 eV, dipole correction) relaxed up to 6 Å on each side of the interface, and the same atoms of each slab alone, for up to three pairs of endings. The values are those of the pair with the highest work of separation less what its two cuts cost in the potential. Band edges are those of the unstrained bulk crystals in HSE06, plus any spin–orbit shift from r²SCAN in VASP, lined up by the atoms' potentials in each slab's middle, and followed to the interface along any field there.", "check_against_measurements": {"summary": "The barriers were compared with published measurements on 249 pairs, whatever face was measured and with a pair's two barriers related by its measured gap, and were 0.45 eV off for electrons and 0.53 for holes (root mean square), with the largest misses on wide gaps. Their differences between two substrates under one metal beat predicting none, though for electrons only narrowly without the gaps of over 5 eV, but those between two metals on one substrate didn't: they were 0.44 eV off against 0.38, though 70% of those measured at 0.2 eV or more had the right sign. The works were compared with those of 62 pairs, mostly from liquid drops on ceramics or glass and then raised by 28% (the median by which the solid metals' calculated surface energies exceed their liquids' measured surface tensions), and were 0.76 J/m² too high on average, most of all on nitrides, SiC and diamond, and their differences were worse than predicting none (1.04 against 0.54 J/m²). The dipole is unchecked. Where two metals' barriers were calculated to differ by 0.65 eV or more, the measured difference was typically a third of that, so a ranking of metals is the calculation's, and may not hold in real contacts. The 25 electron barriers that were calculated at 0.6 eV or less, with 1.5 eV or more for holes, were 0.5 eV too low on average. About a fifth of the library was added after this comparison: most of its magnets, ordered alloys and semimetals, every crystal of over 24 atoms, and those with Pr, Nd or a noble gas. Eleven electron barriers with those metals, seven of them Cr's, were then 0.77 eV off, or 0.43 without Cr on BN, which was 2.2 eV too low. Three more were stopped unfinished.", "properties": {"electron barrier": {"bar": "missed, with an error in a change of substrate of 0.63 eV, against a bar of 0.40 and 1.31 for predicting no change", "least_change_taken_as_resolved": "0.65 eV"}, "hole barrier": {"bar": "missed, with an error in a change of substrate of 0.80 eV, against a bar of 0.40 and 1.71 for predicting no change", "least_change_taken_as_resolved": "0.8 eV"}}, "failed": {"a barrier's change between two metals on one substrate": "an error of 0.44 eV, against a bar of 0.40 and 0.38 for predicting no change", "work of separation": "an error in a change of 1.04 J/m², against a bar of 0.45 and 0.54 for predicting no change"}}, "known_limit": "Against measurements of liquid metals on crystals with a gap, this method's works of separation did worse than predicting no change. They are those of ideal, clean faces, and can be many times the measured ones, above all on diamond, SiC and nitrides. Our DFT code often warns that a k-mesh, which is shifted off Γ, lacks the crystal's symmetry. For 107 bulk crystals with that warning, the HSE06 gaps were within 0.1 eV of VASP's. Its effect on the slabs is untested.", "warnings": ["Spin–orbit coupling may close or invert As₂Te₃'s gap, which these edges don't allow for, so they may be out by a few tenths of an eV.", "Nothing tests whether the two crystals would react, or whether this interface could be grown. Other faces, endings or oxygen contents can give very different values."], "caution": "Some of these results are doubtful; see the notes after them.", "substrate": {"formula": "As2Te3", "space_group": "C2/m", "lattice_lengths_A": [14.653, 4.022, 10.022], "face": "(001)", "cells_in_the_ending": 1, "outer_planes_before_relaxing": "As, Te at 1.0 Å, Te at 1.5 Å, As at 3.0 Å", "hse06_gap_eV": 0.67, "spin_orbit_coupling_included": true, "bare_ionisation_energy_eV": 4.89, "bare_electron_affinity_eV": 4.23}, "film": {"formula": "TiN", "space_group": "Fm-3m", "lattice_lengths_A": [4.233, 4.233, 4.233], "face": "(100)", "cells_in_the_ending": 1, "outer_planes_before_relaxing": "TiN, TiN at 2.1 Å", "bare_work_function_eV": 2.84}, "fit": "13 cells of TiN(100) on 4 of As₂Te₃(001), with [01-2] along [130], in 117.9 Å² and 276 atoms; the film is strained by +1.5% and −0.3% in the plane and +0.0% along its normal", "values": {"electron_barrier_eV": 0.41, "hole_barrier_eV": 0.25, "work_of_separation_J_per_m2": 0.92, "shortest_distance_across_A": 2.64, "interface_dipole_eV": -1.8}, "standard_errors": {}, "definitions": {"electron_barrier_eV": "The substrate's conduction edge less the Fermi level.", "hole_barrier_eV": "The Fermi level less the substrate's valence edge.", "work_of_separation_J_per_m2": "The energy to part the interface into two relaxed slabs, with the film still strained.", "shortest_distance_across_A": "The shortest distance between an atom of the substrate and one of the film.", "interface_dipole_eV": "How far joining raises the film's levels against the substrate's, from where a common vacuum level puts them."}, "search": ["the learned potential PET-MAD, with D3's dispersion, relaxed 32 placings, and has a work of separation of 0.97 J/m² for this one", "As₂Te₃ ends, before relaxing and in one cell of its face, in As, Te at 1.0 Å, Te at 1.5 Å, As at 3.0 Å", "TiN ends, before relaxing and in one cell of its face, in TiN, TiN at 2.1 Å"], "other_endings": [], "bonding": "shortest distance across 2.64 Å (Ti–As, the film's atom first); contacts within 1.17 times their covalent radii and 0.7 Å of both atoms' shortest: Ti–As 3.4 per nm² at 2.64–2.76 Å, Ti–Te 5.9 per nm² at 2.83–3.02 Å", "structure": {"cell_A": [[-6.032, 7.327, 0.0], [-10.054, -7.327, 0.0], [0.0, 0.0, 56.0]], "symbols": "As Te Te As Te Te As Te Te As As Te Te As Te Te As Te Te As As Te Te As Te Te As Te Te As As Te Te As Te Te As Te Te As As Te Te As Te Te As Te Te As As Te Te As Te Te As Te Te As As Te Te As Te Te As Te Te As As Te Te As Te Te As Te Te As As Te Te As Te Te As Te Te As As Te Te As Te Te As Te Te As As Te Te As Te Te As Te Te As As Te Te As Te Te As Te Te As Ti N Ti N Ti N Ti N Ti N Ti N Ti N Ti N Ti N Ti N Ti N Ti N Ti N Ti N Ti N Ti N Ti N Ti N Ti N Ti N Ti N Ti N Ti N Ti N Ti N Ti N Ti N Ti N Ti N Ti N Ti N Ti N Ti N Ti N Ti N Ti N Ti N Ti N Ti N Ti N Ti N Ti N Ti N Ti N Ti N Ti N Ti N Ti N Ti N Ti N Ti N Ti N Ti N Ti N Ti N Ti N Ti N Ti N Ti N Ti N Ti N Ti N Ti N Ti N Ti N Ti N Ti N Ti N Ti N Ti N Ti N Ti N Ti N Ti N Ti N Ti N Ti N Ti N", "substrate_atoms": 120, "positions_from_the_learned_potential_A": [[-4.01, -0.35, 7.36], [-12.06, 2.1, 8.2], [-6.02, -1.42, 8.79], [-10.06, 1.3, 10.17], [-10.05, 3.81, 11.27], [-12.07, 0.3, 11.93], [-12.06, 2.82, 13.02], [-6.03, -1.88, 14.48], [-10.05, 1.92, 14.95], [-10.05, 4.35, 15.98], [-12.06, 0.54, 17.23], [-6.03, -4.35, 18.26], [-6.03, -0.54, 18.73], [-10.05, 2.07, 20.19], [-4.02, -2.72, 21.28], [-12.06, 1.1, 21.93], [-6.03, -3.69, 23.01], [-6.03, -1.07, 24.47], [-10.05, 2.73, 24.94], [-4.02, -2.16, 25.97], [-12.06, 1.35, 27.22], [-6.03, -3.54, 28.25], [-10.05, 0.26, 28.72], [-10.05, 2.88, 30.18], [-4.01, -1.96, 31.48], [-12.08, 1.93, 31.93], [-6.09, -2.96, 33.24], [-6.92, -0.32, 35.13], [-3.54, -2.47, 35.35], [-3.91, 0.17, 35.32], [-6.02, 6.98, 7.36], [-8.04, 2.1, 8.2], [-2.0, -1.42, 8.79], [-6.04, 1.3, 10.17], [-6.03, 3.81, 11.27], [-8.04, 0.3, 11.93], [-8.04, 2.82, 13.02], [-8.04, 5.44, 14.48], [-6.03, 1.92, 14.95], [-6.03, 4.35, 15.98], [-8.04, 0.54, 17.23], [-8.04, 2.98, 18.26], [-2.01, -0.54, 18.73], [-6.03, 2.07, 20.19], [-6.03, 4.61, 21.28], [-8.04, 1.1, 21.93], [-8.04, 3.63, 23.01], [-2.01, -1.07, 24.47], [-6.03, 2.73, 24.94], [-6.03, 5.16, 25.97], [-8.04, 1.35, 27.22], [-8.04, 3.79, 28.25], [-6.03, 0.26, 28.72], [-6.03, 2.88, 30.18], [-5.95, 5.38, 31.15], [-8.09, 1.95, 31.98], [-7.96, 4.47, 33.04], [-1.5, 1.23, 35.2], [-5.71, 3.24, 35.06], [-6.34, 5.88, 35.31], [-12.05, -0.35, 7.36], [-4.02, 2.1, 8.2], [-14.06, -1.42, 8.79], [-2.01, 1.3, 10.17], [-12.06, -3.52, 11.27], [-4.02, 0.3, 11.93], [-4.02, 2.82, 13.02], [-14.08, -1.88, 14.48], [-2.01, 1.92, 14.95], [-12.06, -2.97, 15.98], [-4.02, 0.54, 17.23], [-4.02, 2.98, 18.26], [-14.08, -0.54, 18.73], [-2.01, 2.07, 20.19], [-12.06, -2.72, 21.28], [-4.02, 1.1, 21.93], [-4.02, 3.63, 23.01], [-14.08, -1.07, 24.47], [-12.06, -4.6, 24.94], [-12.06, -2.16, 25.97], [-4.02, 1.35, 27.22], [-4.02, 3.79, 28.25], [-2.01, 0.26, 28.72], [-12.06, -4.44, 30.18], [-11.95, -1.91, 31.36], [-3.99, 1.82, 31.84], [-4.03, 4.4, 32.95], [-14.52, -0.24, 33.86], [-12.14, -3.09, 35.2], [-12.67, -0.46, 35.6], [-8.03, -0.35, 7.36], [-10.05, -5.22, 8.2], [-10.04, -1.42, 8.79], [-14.08, 1.3, 10.17], [-8.04, -3.52, 11.27], [-10.06, -7.03, 11.93], [-10.05, -4.5, 13.02], [-10.05, -1.88, 14.48], [-8.04, -5.41, 14.95], [-8.04, -2.97, 15.98], [-10.05, -6.78, 17.23], [-10.05, -4.35, 18.26], [-10.05, -0.54, 18.73], [-8.04, -5.25, 20.19], [-8.04, -2.72, 21.28], [-10.05, -6.23, 21.93], [-10.05, -3.69, 23.01], [-10.05, -1.07, 24.47], [-8.04, -4.6, 24.94], [-8.04, -2.16, 25.97], [-10.05, -5.97, 27.22], [-10.05, -3.54, 28.25], [-14.08, 0.26, 28.72], [-8.04, -4.44, 30.18], [-7.95, -1.99, 31.55], [-10.12, -5.51, 31.71], [-9.98, -2.95, 33.24], [-10.56, 0.98, 35.18], [-8.13, -4.21, 35.11], [-9.15, -1.6, 35.34], [-1.97, -0.44, 48.47], [-6.06, 6.05, 48.64], [-6.07, 6.05, 46.47], [-1.97, -0.44, 46.49], [-1.97, -0.43, 44.4], [-6.07, 6.05, 44.37], [-6.07, 6.05, 42.25], [-1.97, -0.44, 42.29], [-1.97, -0.44, 40.17], [-6.07, 6.05, 40.14], [-6.06, 6.05, 38.06], [-1.97, -0.46, 38.08], [-4.75, -1.56, 48.47], [-8.85, 4.92, 48.64], [-8.85, 4.92, 46.47], [-4.75, -1.56, 46.49], [-4.75, -1.56, 44.4], [-8.85, 4.92, 44.37], [-8.85, 4.92, 42.25], [-4.75, -1.56, 42.29], [-4.76, -1.54, 40.19], [-8.86, 4.92, 40.16], [-8.85, 4.9, 38.1], [-4.78, -1.56, 38.11], [-5.83, 1.25, 48.47], [-3.9, 0.41, 48.64], [-3.9, 0.41, 46.47], [-5.83, 1.26, 46.49], [-5.84, 1.26, 44.4], [-3.9, 0.41, 44.37], [-3.9, 0.41, 42.25], [-5.83, 1.26, 42.29], [-5.82, 1.25, 40.18], [-3.9, 0.41, 40.14], [-3.91, 0.4, 38.04], [-5.84, 1.26, 38.07], [-6.92, 4.07, 48.47], [-4.98, 3.23, 48.64], [-4.98, 3.23, 46.47], [-6.92, 4.07, 46.49], [-6.92, 4.07, 44.4], [-4.98, 3.23, 44.37], [-4.99, 3.23, 42.24], [-6.92, 4.07, 42.29], [-6.92, 4.09, 40.18], [-4.99, 3.23, 40.13], [-5.0, 3.23, 38.06], [-6.94, 4.07, 38.07], [-7.54, -2.69, 48.47], [-5.6, -3.53, 48.64], [-5.6, -3.54, 46.47], [-7.54, -2.69, 46.49], [-7.54, -2.69, 44.4], [-5.6, -3.53, 44.37], [-5.61, -3.54, 42.25], [-7.54, -2.69, 42.29], [-7.54, -2.68, 40.18], [-5.6, -3.53, 40.15], [-5.6, -3.52, 38.16], [-7.52, -2.67, 38.08], [-8.62, 0.13, 48.47], [-6.68, -0.72, 48.64], [-6.69, -0.72, 46.47], [-8.62, 0.13, 46.49], [-8.62, 0.13, 44.4], [-6.68, -0.72, 44.37], [-6.69, -0.71, 42.26], [-8.62, 0.13, 42.3], [-8.63, 0.12, 40.18], [-6.69, -0.71, 40.14], [-6.7, -0.71, 38.04], [-8.62, 0.15, 38.09], [-9.7, 2.95, 48.47], [-7.77, 2.1, 48.64], [-7.77, 2.1, 46.47], [-9.7, 2.95, 46.49], [-9.7, 2.95, 44.4], [-7.77, 2.1, 44.37], [-7.77, 2.1, 42.25], [-9.7, 2.95, 42.3], [-9.71, 2.94, 40.19], [-7.76, 2.1, 40.15], [-7.76, 2.09, 38.16], [-9.7, 2.93, 38.08], [-10.32, -3.82, 48.47], [-8.38, -4.66, 48.64], [-8.39, -4.66, 46.47], [-10.32, -3.82, 46.49], [-10.32, -3.82, 44.4], [-8.39, -4.66, 44.37], [-8.39, -4.66, 42.24], [-10.32, -3.82, 42.29], [-10.32, -3.83, 40.16], [-8.39, -4.66, 40.13], [-8.37, -4.65, 38.06], [-10.32, -3.82, 38.05], [-11.4, -1.0, 48.47], [-9.47, -1.84, 48.64], [-9.47, -1.84, 46.47], [-11.4, -1.0, 46.49], [-11.4, -1.0, 44.4], [-9.47, -1.84, 44.37], [-9.47, -1.85, 42.25], [-11.4, -1.0, 42.29], [-11.4, -1.0, 40.18], [-9.47, -1.85, 40.15], [-9.48, -1.85, 38.1], [-11.38, -1.01, 38.1], [-12.48, 1.82, 48.47], [-10.55, 0.98, 48.64], [-10.55, 0.97, 46.47], [-12.48, 1.82, 46.49], [-12.49, 1.82, 44.4], [-10.55, 0.97, 44.37], [-10.56, 0.97, 42.26], [-12.49, 1.82, 42.29], [-12.49, 1.81, 40.17], [-10.56, 0.97, 40.15], [-10.54, 0.99, 38.07], [-12.48, 1.84, 38.07], [-3.05, 2.38, 48.47], [-11.17, -5.79, 48.64], [-11.17, -5.79, 46.47], [-3.05, 2.38, 46.49], [-3.05, 2.38, 44.4], [-11.17, -5.79, 44.37], [-11.17, -5.79, 42.24], [-3.05, 2.38, 42.29], [-3.06, 2.37, 40.16], [-11.17, -5.79, 40.13], [-11.17, -5.8, 38.05], [-3.07, 2.38, 38.05], [-14.19, -2.13, 48.47], [-12.25, -2.97, 48.64], [-12.25, -2.97, 46.47], [-14.19, -2.13, 46.49], [-14.19, -2.13, 44.4], [-12.25, -2.97, 44.37], [-12.26, -2.98, 42.24], [-14.19, -2.13, 42.29], [-14.19, -2.13, 40.17], [-12.26, -2.98, 40.14], [-12.26, -2.99, 38.1], [-14.19, -2.13, 38.05], [-9.24, -6.64, 48.47], [-13.33, -0.15, 48.64], [-13.34, -0.15, 46.47], [-9.24, -6.63, 46.49], [-9.24, -6.63, 44.4], [-13.34, -0.15, 44.37], [-13.34, -0.15, 42.25], [-9.24, -6.64, 42.28], [-9.24, -6.63, 40.16], [-13.34, -0.16, 40.16], [-13.34, -0.16, 38.12], [-9.22, -6.63, 38.02]], "relaxed_positions_A": [[-4.01, -0.35, 7.36], [-12.06, 2.1, 8.2], [-6.02, -1.42, 8.79], [-10.06, 1.3, 10.17], [-10.05, 3.81, 11.27], [-12.07, 0.3, 11.93], [-12.06, 2.82, 13.02], [-6.03, -1.88, 14.48], [-10.05, 1.92, 14.95], [-10.05, 4.35, 15.98], [-12.06, 0.54, 17.23], [-6.03, -4.35, 18.26], [-6.03, -0.54, 18.73], [-10.05, 2.07, 20.19], [-4.02, -2.72, 21.28], [-12.06, 1.1, 21.93], [-6.03, -3.69, 23.01], [-6.03, -1.07, 24.47], [-10.05, 2.73, 24.94], [-4.02, -2.16, 25.97], [-12.06, 1.35, 27.22], [-6.03, -3.54, 28.25], [-10.05, 0.26, 28.72], [-10.05, 2.88, 30.18], [-4.01, -1.97, 31.44], [-12.09, 1.9, 31.91], [-6.1, -3.02, 33.18], [-6.92, -0.36, 35.15], [-3.56, -2.48, 35.37], [-3.93, 0.17, 35.35], [-6.02, 6.98, 7.36], [-8.04, 2.1, 8.2], [-2.0, -1.42, 8.79], [-6.04, 1.3, 10.17], [-6.03, 3.81, 11.27], [-8.04, 0.3, 11.93], [-8.04, 2.82, 13.02], [-8.04, 5.44, 14.48], [-6.03, 1.92, 14.95], [-6.03, 4.35, 15.98], [-8.04, 0.54, 17.23], [-8.04, 2.98, 18.26], [-2.01, -0.54, 18.73], [-6.03, 2.07, 20.19], [-6.03, 4.61, 21.28], [-8.04, 1.1, 21.93], [-8.04, 3.63, 23.01], [-2.01, -1.07, 24.47], [-6.03, 2.73, 24.94], [-6.03, 5.16, 25.97], [-8.04, 1.35, 27.22], [-8.04, 3.79, 28.25], [-6.03, 0.26, 28.72], [-6.03, 2.88, 30.18], [-5.97, 5.41, 31.14], [-8.08, 1.95, 31.97], [-7.96, 4.45, 32.98], [-1.51, 1.19, 35.22], [-5.72, 3.19, 35.14], [-6.35, 5.84, 35.33], [-12.05, -0.35, 7.36], [-4.02, 2.1, 8.2], [-14.06, -1.42, 8.79], [-2.01, 1.3, 10.17], [-12.06, -3.52, 11.27], [-4.02, 0.3, 11.93], [-4.02, 2.82, 13.02], [-14.08, -1.88, 14.48], [-2.01, 1.92, 14.95], [-12.06, -2.97, 15.98], [-4.02, 0.54, 17.23], [-4.02, 2.98, 18.26], [-14.08, -0.54, 18.73], [-2.01, 2.07, 20.19], [-12.06, -2.72, 21.28], [-4.02, 1.1, 21.93], [-4.02, 3.63, 23.01], [-14.08, -1.07, 24.47], [-12.06, -4.6, 24.94], [-12.06, -2.16, 25.97], [-4.02, 1.35, 27.22], [-4.02, 3.79, 28.25], [-2.01, 0.26, 28.72], [-12.06, -4.44, 30.18], [-11.99, -1.92, 31.34], [-3.99, 1.85, 31.84], [-4.03, 4.43, 32.92], [-14.55, -0.24, 33.88], [-12.15, -3.11, 35.21], [-12.66, -0.47, 35.59], [-8.03, -0.35, 7.36], [-10.05, -5.22, 8.2], [-10.04, -1.42, 8.79], [-14.08, 1.3, 10.17], [-8.04, -3.52, 11.27], [-10.06, -7.03, 11.93], [-10.05, -4.5, 13.02], [-10.05, -1.88, 14.48], [-8.04, -5.41, 14.95], [-8.04, -2.97, 15.98], [-10.05, -6.78, 17.23], [-10.05, -4.35, 18.26], [-10.05, -0.54, 18.73], [-8.04, -5.25, 20.19], [-8.04, -2.72, 21.28], [-10.05, -6.23, 21.93], [-10.05, -3.69, 23.01], [-10.05, -1.07, 24.47], [-8.04, -4.6, 24.94], [-8.04, -2.16, 25.97], [-10.05, -5.97, 27.22], [-10.05, -3.54, 28.25], [-14.08, 0.26, 28.72], [-8.04, -4.44, 30.18], [-7.94, -1.99, 31.51], [-10.13, -5.48, 31.74], [-9.99, -2.95, 33.27], [-10.56, 1.0, 35.19], [-8.11, -4.19, 35.1], [-9.19, -1.57, 35.37], [-1.96, -0.43, 48.48], [-6.06, 6.06, 48.66], [-6.06, 6.05, 46.49], [-1.96, -0.43, 46.51], [-1.97, -0.43, 44.41], [-6.06, 6.05, 44.38], [-6.06, 6.05, 42.26], [-1.96, -0.43, 42.31], [-1.97, -0.42, 40.18], [-6.06, 6.06, 40.15], [-6.05, 6.05, 38.06], [-1.96, -0.44, 38.12], [-4.75, -1.56, 48.48], [-8.84, 4.93, 48.66], [-8.85, 4.93, 46.49], [-4.75, -1.55, 46.51], [-4.75, -1.55, 44.41], [-8.85, 4.93, 44.38], [-8.85, 4.92, 42.27], [-4.75, -1.55, 42.31], [-4.75, -1.52, 40.18], [-8.85, 4.93, 40.16], [-8.84, 4.91, 38.1], [-4.77, -1.54, 38.14], [-5.83, 1.26, 48.48], [-3.9, 0.42, 48.66], [-3.9, 0.42, 46.49], [-5.83, 1.26, 46.51], [-5.83, 1.26, 44.41], [-3.9, 0.42, 44.38], [-3.9, 0.42, 42.27], [-5.83, 1.26, 42.31], [-5.82, 1.25, 40.18], [-3.9, 0.42, 40.15], [-3.9, 0.42, 38.05], [-5.83, 1.27, 38.1], [-6.91, 4.08, 48.48], [-4.98, 3.24, 48.66], [-4.98, 3.24, 46.49], [-6.91, 4.08, 46.51], [-6.92, 4.08, 44.41], [-4.98, 3.24, 44.38], [-4.99, 3.24, 42.26], [-6.91, 4.08, 42.31], [-6.91, 4.11, 40.19], [-4.98, 3.24, 40.14], [-5.0, 3.23, 38.05], [-6.93, 4.09, 38.11], [-7.53, -2.68, 48.48], [-5.6, -3.53, 48.66], [-5.6, -3.53, 46.49], [-7.53, -2.68, 46.51], [-7.53, -2.68, 44.41], [-5.6, -3.53, 44.38], [-5.6, -3.53, 42.25], [-7.53, -2.68, 42.31], [-7.53, -2.66, 40.18], [-5.6, -3.52, 40.15], [-5.6, -3.51, 38.15], [-7.52, -2.66, 38.11], [-8.61, 0.14, 48.48], [-6.68, -0.71, 48.66], [-6.68, -0.71, 46.49], [-8.61, 0.14, 46.51], [-8.62, 0.14, 44.41], [-6.68, -0.71, 44.38], [-6.68, -0.71, 42.27], [-8.62, 0.14, 42.31], [-8.62, 0.13, 40.19], [-6.69, -0.7, 40.15], [-6.69, -0.69, 38.02], [-8.62, 0.15, 38.12], [-9.7, 2.95, 48.48], [-7.76, 2.11, 48.66], [-7.77, 2.11, 46.49], [-9.7, 2.95, 46.51], [-9.7, 2.95, 44.41], [-7.76, 2.11, 44.38], [-7.76, 2.11, 42.25], [-9.7, 2.96, 42.31], [-9.7, 2.95, 40.19], [-7.76, 2.11, 40.15], [-7.75, 2.11, 38.15], [-9.69, 2.94, 38.11], [-10.32, -3.81, 48.48], [-8.38, -4.65, 48.66], [-8.38, -4.65, 46.49], [-10.32, -3.81, 46.51], [-10.32, -3.81, 44.41], [-8.38, -4.65, 44.38], [-8.38, -4.65, 42.26], [-10.32, -3.81, 42.3], [-10.32, -3.82, 40.17], [-8.38, -4.65, 40.14], [-8.38, -4.64, 38.07], [-10.31, -3.81, 38.08], [-11.4, -0.99, 48.48], [-9.46, -1.83, 48.66], [-9.47, -1.84, 46.49], [-11.4, -0.99, 46.51], [-11.4, -0.99, 44.41], [-9.46, -1.84, 44.38], [-9.47, -1.84, 42.26], [-11.4, -0.99, 42.31], [-11.39, -0.98, 40.18], [-9.47, -1.84, 40.16], [-9.47, -1.83, 38.1], [-11.38, -1.0, 38.13], [-12.48, 1.83, 48.48], [-10.55, 0.98, 48.66], [-10.55, 0.98, 46.49], [-12.48, 1.83, 46.51], [-12.48, 1.83, 44.41], [-10.55, 0.98, 44.38], [-10.55, 0.99, 42.27], [-12.48, 1.83, 42.31], [-12.49, 1.82, 40.18], [-10.55, 0.98, 40.16], [-10.53, 1.02, 38.08], [-12.48, 1.84, 38.09], [-3.05, 2.39, 48.48], [-11.16, -5.78, 48.66], [-11.17, -5.78, 46.49], [-3.05, 2.39, 46.51], [-3.05, 2.39, 44.41], [-11.17, -5.78, 44.38], [-11.16, -5.78, 42.25], [-3.05, 2.39, 42.3], [-3.06, 2.38, 40.17], [-11.17, -5.78, 40.14], [-11.16, -5.8, 38.06], [-3.06, 2.39, 38.08], [-14.18, -2.12, 48.48], [-12.25, -2.96, 48.66], [-12.25, -2.96, 46.49], [-14.18, -2.12, 46.51], [-14.19, -2.12, 44.41], [-12.25, -2.96, 44.38], [-12.26, -2.97, 42.25], [-14.19, -2.12, 42.3], [-14.18, -2.12, 40.17], [-12.25, -2.97, 40.15], [-12.25, -3.0, 38.11], [-14.18, -2.13, 38.09], [-9.23, -6.63, 48.48], [-13.33, -0.14, 48.66], [-13.33, -0.15, 46.49], [-9.23, -6.63, 46.51], [-9.24, -6.63, 44.41], [-13.33, -0.14, 44.38], [-13.33, -0.14, 42.26], [-9.23, -6.63, 42.3], [-9.24, -6.63, 40.17], [-13.34, -0.15, 40.17], [-13.34, -0.14, 38.12], [-9.22, -6.63, 38.06]], "largest_force_eV_per_A": 0.04}, "notes_on_the_results": {"warnings": ["The interface has rearranged, moving an atom of Te in As₂Te₃ by 1.7 Å. The work includes that, and another search could end elsewhere."]}, "run_times": ["structure search with the learned potential PET-MAD and D3 (276 atoms): 395 s on 16 vCPUs (AMD EPYC).", "r²SCAN+rVV10 potentials and edges of a bulk crystal in our DFT code (10 atoms): 6 s on 16 vCPUs (AMD EPYC).", "HSE06 band edges of a bulk crystal in our DFT code (10 atoms): 19 s on 16 vCPUs (AMD EPYC).", "r²SCAN+rVV10 relaxation of a slab in our DFT code, 3 runs (120 to 276 atoms): 163 to 1,081 s each on 16 vCPUs (AMD EPYC, Intel Xeon).", "r²SCAN+rVV10 single point of a slab in our DFT code (276 atoms): 1,108 s on 60 vCPUs (AMD EPYC).", "r²SCAN+rVV10 single point of a slab in our DFT code, 2 runs (120 to 156 atoms): 201 to 581 s each on 16 vCPUs (AMD EPYC)."]}